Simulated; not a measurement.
{"series": "Adsorption of HfCl4 on fluorinated SiO₂", "what_changes": "its form and face", "about": "These values are gathered from the members' own records, and the series may have further members that aren't given here. A pair of members is compared in the methods that have both. The methods disagree on it if two put it in opposite orders, each by more than any stated margin, and it's otherwise too close to tell if one is within that margin. Signs are counted likewise. A percentage is null where the mean size is within the margin. Agreement between methods doesn't show that they're right.", "quantities": [{"quantity": "adsorption energy, in eV", "methods_and_checks": ["Plane-wave PAW DFT, with one adsorbate in a periodic slab's cell. A learned potential proposed the poses, r²SCAN+rVV10 relaxed the best, and the other functionals took its lowest structure, which they relaxed again on metals and left as it was elsewhere, so another form may be lower in them. Each value is for the lowest structure found in which the adsorbate stays whole, counted from the clean slab and the free adsorbate, and is negative for binding. A member that reacted in every start, or in effect in its lowest structure, is missing. Reactions weren't searched for and no barrier was calculated, so a member with no remark on a lower product may be only metastable too. Members can also differ in their cell, as each one's coverage shows, and unlike surfaces in their slab's thickness and in how fully they're ended."], "members": [{"member": "α-quartz SiO₂(0001) with 9.7 F per nm²", "note": "0.7 per nm²; Hf bonded to the surface's F at 2.49 Å; its class is unchecked against measurements", "r²SCAN+rVV10": -0.47, "rev-vdW-DF2": -0.31, "RPBE-D3": -0.28, "HSE06-D3": -0.49, "ωB97M-V": -0.47}, {"member": "α-cristobalite SiO₂(101) with 4.9 F per nm²", "note": "0.6 per nm²; Hf bonded to the surface's F at 2.56 Å; its class is unchecked against measurements", "r²SCAN+rVV10": -0.45, "rev-vdW-DF2": -0.31, "RPBE-D3": -0.3, "HSE06-D3": -0.5, "ωB97M-V": -0.47}, {"member": "amorphous SiO₂ with 4.1 F per nm²", "note": "0.7 per nm²; Hf bonded to the surface's F at 2.71 Å, reaching below the outermost atoms; counted from a metastable form of the clean slab; its class is unchecked against measurements", "r²SCAN+rVV10": -0.62, "rev-vdW-DF2": -0.45, "RPBE-D3": -0.45, "HSE06-D3": -0.75, "ωB97M-V": -0.67}], "agreement": {"margin": 0.05, "all methods": {"on_each_member's_sign": {"agree": 3, "disagree": 0}, "on_each_pair's_order": {"agree": 2, "disagree": 0, "too_close_to_tell": 1}}, "rev-vdW-DF2 against r²SCAN+rVV10": {"on_each_member's_sign": {"agree": 3, "disagree": 0}, "on_each_pair's_order": {"agree": 2, "disagree": 0, "too_close_to_tell": 1}, "mean_difference": 0.157, "mean_absolute_difference_as_percent_of_the_mean_size": 30.5, "mean_absolute_difference_in_changes_between_members_as_percent_of_their_mean_size": 17.6}, "RPBE-D3 against r²SCAN+rVV10": {"on_each_member's_sign": {"agree": 3, "disagree": 0}, "on_each_pair's_order": {"agree": 2, "disagree": 0, "too_close_to_tell": 1}, "mean_difference": 0.17, "mean_absolute_difference_as_percent_of_the_mean_size": 33.1, "mean_absolute_difference_in_changes_between_members_as_percent_of_their_mean_size": 23.5}, "HSE06-D3 against r²SCAN+rVV10": {"on_each_member's_sign": {"agree": 3, "disagree": 0}, "on_each_pair's_order": {"agree": 2, "disagree": 0, "too_close_to_tell": 1}, "mean_difference": -0.0667, "mean_absolute_difference_as_percent_of_the_mean_size": 13.0, "mean_absolute_difference_in_changes_between_members_as_percent_of_their_mean_size": 64.7}, "ωB97M-V against r²SCAN+rVV10": {"on_each_member's_sign": {"agree": 3, "disagree": 0}, "on_each_pair's_order": {"agree": 2, "disagree": 0, "too_close_to_tell": 1}, "mean_difference": -0.0233, "mean_absolute_difference_as_percent_of_the_mean_size": 4.5, "mean_absolute_difference_in_changes_between_members_as_percent_of_their_mean_size": 29.4}}}]}